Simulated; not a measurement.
{"formula": "La8Al3Ge9", "space_group": "C2/m", "property": "Bader charges", "method": {"name": "r²SCAN, with Bader's analysis of the density", "program": "our DFT code", "known_error": "In our tests on over 100 crystals, our DFT code's and VASP's mean charges of an element differed by 0.01 e in the median, and by about 0.3 e at most, in perchlorates, where our DFT code's match a calculation with all the electrons."}, "notes": ["Sites are numbered by element in the order of the structure's list, and are given only where an element's atoms differ by 0.05 e or more.", "A Bader charge is not an oxidation state: in a salt it's usually smaller, and in an alloy it also counts how the atoms share the space.", "Our own script averages the atoms' charges, and gives any maximum of the density on a bond between two like atoms of a non-metal or metalloid to those atoms.", "Electrons between the atoms, as in an electride, count as an atom's unless the density has a maximum there."], "caution": "The crystal's structure or ground state is in some doubt; see the notes after the results.", "values": {"mean_charges_e": {"La": 1.34, "Al": 0.4, "Ge": -1.33}, "charges_of_unlike_sites_e": {"La1": 1.32, "La2": 1.4, "La3": 1.32, "La4": 1.34, "Ge1": -0.71, "Ge2": -1.12, "Ge3": -1.5, "Ge4": -1.49, "Ge5": -1.51}, "mean_basin_volumes_Å3": {"La": 24.0, "Al": 19.3, "Ge": 27.3}}, "structure": {"cell": {"a": 11.195, "b": 4.298, "c": 20.75, "beta": 97.11}, "sites": [["La", "4i", 0.04, 0, 0.1761], ["La", "4i", 0.1947, 0, 0.5702], ["La", "4i", 0.2775, 0, 0.9275], ["La", "4i", 0.4839, 0, 0.3212], ["Al", "2a", 0, 0, 0], ["Al", "4i", 0.2419, 0, 0.7524], ["Ge", "2d", 0, 0.5, 0.5], ["Ge", "4i", 0.0901, 0, 0.4231], ["Ge", "4i", 0.1982, 0, 0.3172], ["Ge", "4i", 0.3288, 0, 0.18], ["Ge", "4i", 0.4347, 0, 0.0682]], "relaxed_in": "r²SCAN", "starting_structure": "a guess, made by putting other elements into another crystal's structure, and relaxing or resizing it with learned potentials"}, "ground_state": {"method": "r²SCAN", "program": "our DFT code", "energy_above_hull_meV_per_atom": 72, "magnetic_order": "ferromagnetic"}, "notes_on_the_results": {"notes": ["The remaining notes are on the crystal's structure and ground state.", "DFT often gives a metal weak moments that the real one lacks, so this one's may not be real."]}, "run_times": {"this_property": ["Our DFT code, r²SCAN single point with Bader charges (20 atoms, 192 k-points, spin-polarised): 2.5 min on 16 vCPUs (Intel Xeon)."]}}